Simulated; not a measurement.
{"series": "C at the Σ3 (112)[1-10] symmetric tilt boundary of bcc metals", "what_changes": "the host", "about": "These values are gathered from the members' own records, and the series may have further members that aren't given here. A pair of members is compared in the methods that have both. The methods disagree on it if two put it in opposite orders, each by more than any stated margin, and it's otherwise too close to tell if one is within that margin. Signs are counted likewise. A percentage is null where the mean size is within the margin. Agreement between methods doesn't show that they're right.", "quantities": [{"quantity": "segregation energy, in eV: the guest's lowest form at the boundary less its lowest in the bulk, so negative where it's bound", "methods_and_checks": ["r²SCAN relaxations, from a learned potential's search, with the other methods as single points on those structures, scaled to their own lattices. They're at 0 K, with one guest in a small periodic cell. In our tests on 14 cases in metals, twice the area moved the lowest segregation energy by 0.04 eV on average (6% of the mean size, and at most 0.20 eV), and the change in the work of separation by 0.05 eV on average (5% of the mean size, and at most 0.39 eV). Harder searches on other potentials found a form over 0.05 eV lower, in the bulk or at the boundary, in none of 40 random cases, and on the faces in 1 of 40. This sort missed its lab check, of segregation energies in metals. Differences between guests' enthalpies in one metal were off by 0.43 eV, or 139% of their measured size. The median of three of our higher-energy boundaries stood for a polycrystal. Ours is the lowest site's energy at 0 K, while a measurement is made hot, and averages over many sites."], "members": [{"member": "Mo", "r²SCAN": -1.34, "PBEsol": -1.33, "RPBE": -1.23}, {"member": "Ta", "r²SCAN": -0.49, "PBEsol": -0.52, "RPBE": -0.48}, {"member": "W", "r²SCAN": -1.7, "PBEsol": -1.67, "RPBE": -1.56}], "agreement": {"margin": 0.05, "all methods": {"on_each_member's_sign": {"agree": 3, "disagree": 0}, "on_each_pair's_order": {"agree": 3, "disagree": 0}}, "PBEsol against r²SCAN": {"on_each_member's_sign": {"agree": 3, "disagree": 0}, "on_each_pair's_order": {"agree": 3, "disagree": 0}, "mean_difference": 0.00333, "mean_absolute_difference_as_percent_of_the_mean_size": 2.0, "mean_absolute_difference_in_changes_between_members_as_percent_of_their_mean_size": 5.0}, "RPBE against r²SCAN": {"on_each_member's_sign": {"agree": 3, "disagree": 0}, "on_each_pair's_order": {"agree": 3, "disagree": 0}, "mean_difference": 0.0867, "mean_absolute_difference_as_percent_of_the_mean_size": 7.4, "mean_absolute_difference_in_changes_between_members_as_percent_of_their_mean_size": 10.7}}}, {"quantity": "change in the ideal work of separation, in eV for each guest, when the boundary is parted into two free faces, with the guest in its lowest form on or just under either face", "methods_and_checks": ["r²SCAN relaxations, from a learned potential's search, with the other methods as single points on those structures, scaled to their own lattices. They're at 0 K, with one guest in a small periodic cell. In our tests on 14 cases in metals, twice the area moved the lowest segregation energy by 0.04 eV on average (6% of the mean size, and at most 0.20 eV), and the change in the work of separation by 0.05 eV on average (5% of the mean size, and at most 0.39 eV). Harder searches on other potentials found a form over 0.05 eV lower, in the bulk or at the boundary, in none of 40 random cases, and on the faces in 1 of 40. This sort passed its lab check, of the sign of a guest's effect on cohesion in metals. Most of those measurements are loose, and the size of the change is unchecked."], "members": [{"member": "Mo", "r²SCAN": -0.26, "PBEsol": -0.19, "RPBE": -0.2}, {"member": "Ta", "note": "In r²SCAN, on the faces, the cell without the guest is magnetic, which may be an artefact.", "r²SCAN": 0.34, "PBEsol": 0.38, "RPBE": 0.28}, {"member": "W", "r²SCAN": -0.39, "PBEsol": -0.3, "RPBE": -0.34}], "agreement": {"margin": 0.05, "all methods": {"on_each_member's_sign": {"agree": 3, "disagree": 0}, "on_each_pair's_order": {"agree": 3, "disagree": 0}}, "PBEsol against r²SCAN": {"on_each_member's_sign": {"agree": 3, "disagree": 0}, "on_each_pair's_order": {"agree": 3, "disagree": 0}, "mean_difference": 0.0667, "mean_absolute_difference_as_percent_of_the_mean_size": 20.2, "mean_absolute_difference_in_changes_between_members_as_percent_of_their_mean_size": 6.8}, "RPBE against r²SCAN": {"on_each_member's_sign": {"agree": 3, "disagree": 0}, "on_each_pair's_order": {"agree": 3, "disagree": 0}, "mean_difference": 0.0167, "mean_absolute_difference_as_percent_of_the_mean_size": 17.2, "mean_absolute_difference_in_changes_between_members_as_percent_of_their_mean_size": 16.4}}}]}